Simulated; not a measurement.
{"series": "Ordered monolayers: R = undecyl; bare RuAl(110); 3.19 molecules per nm²", "what_changes": "the head", "about": "These values are gathered from the members' own records, and the series may have further members that aren't given here. A pair of members is compared in the methods that have both. The methods disagree on it if two put it in opposite orders, each by more than any stated margin, and it's otherwise too close to tell if one is within that margin. Signs are counted likewise. A percentage is null where the mean size is within the margin. Agreement between methods doesn't show that they're right.", "quantities": [{"quantity": "the energy of the equation, per molecule, in eV", "methods_and_checks": ["Plane-wave PAW DFT in VASP 6.6.1, at 0 K with no vibrations. rev-vdW-DF2 relaxed the structures, and r²SCAN+rVV10, optB88-vdW and BEEF-vdW are single points on those. These calculations missed our marks against measured monolayers, as their changes of work function are off by 69 to 87%, mostly too negative, and their energies are unchecked. A second, harder search of 55 random layers found a packing over 0.1 eV lower for 3 of them, by up to 0.3 eV (16%). It moved their changes of work function, which depend strongly on the packing, by about 0.14 eV (12%) on average, and by up to 1.6 eV."], "members": [{"member": "R–COOH → RCOO* + ½ H₂", "rev-vdW-DF2": -2.09, "r²SCAN+rVV10": -2.17, "optB88-vdW": -2.53, "BEEF-vdW": -1.69}, {"member": "R–PO(OH)₂ → RPO₃H* + ½ H₂", "rev-vdW-DF2": -2.78, "r²SCAN+rVV10": -2.89, "optB88-vdW": -3.27, "BEEF-vdW": -2.17}, {"member": "R–SH → RS* + ½ H₂", "rev-vdW-DF2": -2.99, "r²SCAN+rVV10": -3.08, "optB88-vdW": -3.23, "BEEF-vdW": -2.49}], "agreement": {"margin": 0.1, "all methods": {"on_each_member's_sign": {"agree": 3, "disagree": 0}, "on_each_pair's_order": {"agree": 2, "disagree": 0, "too_close_to_tell": 1}}, "r²SCAN+rVV10 against rev-vdW-DF2": {"on_each_member's_sign": {"agree": 3, "disagree": 0}, "on_each_pair's_order": {"agree": 3, "disagree": 0}, "mean_difference": -0.0933, "mean_absolute_difference_as_percent_of_the_mean_size": 3.6, "mean_absolute_difference_in_changes_between_members_as_percent_of_their_mean_size": 3.3}, "optB88-vdW against rev-vdW-DF2": {"on_each_member's_sign": {"agree": 3, "disagree": 0}, "on_each_pair's_order": {"agree": 2, "disagree": 0, "too_close_to_tell": 1}, "mean_difference": -0.39, "mean_absolute_difference_as_percent_of_the_mean_size": 14.9, "mean_absolute_difference_in_changes_between_members_as_percent_of_their_mean_size": 27.8}, "BEEF-vdW against rev-vdW-DF2": {"on_each_member's_sign": {"agree": 3, "disagree": 0}, "on_each_pair's_order": {"agree": 3, "disagree": 0}, "mean_difference": 0.503, "mean_absolute_difference_as_percent_of_the_mean_size": 19.2, "mean_absolute_difference_in_changes_between_members_as_percent_of_their_mean_size": 23.3}}}, {"quantity": "the change of work function, in eV", "methods_and_checks": ["Plane-wave PAW DFT in VASP 6.6.1, at 0 K with no vibrations. rev-vdW-DF2 relaxed the structures, and r²SCAN+rVV10, optB88-vdW and BEEF-vdW are single points on those. These calculations missed our marks against measured monolayers, as their changes of work function are off by 69 to 87%, mostly too negative, and their energies are unchecked. A second, harder search of 55 random layers found a packing over 0.1 eV lower for 3 of them, by up to 0.3 eV (16%). It moved their changes of work function, which depend strongly on the packing, by about 0.14 eV (12%) on average, and by up to 1.6 eV."], "members": [{"member": "R–COOH → RCOO* + ½ H₂", "rev-vdW-DF2": -1.16, "r²SCAN+rVV10": -1.22, "optB88-vdW": -1.13, "BEEF-vdW": -1.06}, {"member": "R–PO(OH)₂ → RPO₃H* + ½ H₂", "rev-vdW-DF2": -1.48, "r²SCAN+rVV10": -1.53, "optB88-vdW": -1.46, "BEEF-vdW": -1.39}, {"member": "R–SH → RS* + ½ H₂", "rev-vdW-DF2": -1.04, "r²SCAN+rVV10": -1.06, "optB88-vdW": -1.01, "BEEF-vdW": -0.94}], "agreement": {"margin": 0.3, "all methods": {"on_each_member's_sign": {"agree": 3, "disagree": 0}, "on_each_pair's_order": {"agree": 2, "disagree": 0, "too_close_to_tell": 1}}, "r²SCAN+rVV10 against rev-vdW-DF2": {"on_each_member's_sign": {"agree": 3, "disagree": 0}, "on_each_pair's_order": {"agree": 2, "disagree": 0, "too_close_to_tell": 1}, "mean_difference": -0.0433, "mean_absolute_difference_as_percent_of_the_mean_size": 3.5, "mean_absolute_difference_in_changes_between_members_as_percent_of_their_mean_size": null}, "optB88-vdW against rev-vdW-DF2": {"on_each_member's_sign": {"agree": 3, "disagree": 0}, "on_each_pair's_order": {"agree": 2, "disagree": 0, "too_close_to_tell": 1}, "mean_difference": 0.0267, "mean_absolute_difference_as_percent_of_the_mean_size": 2.2, "mean_absolute_difference_in_changes_between_members_as_percent_of_their_mean_size": null}, "BEEF-vdW against rev-vdW-DF2": {"on_each_member's_sign": {"agree": 3, "disagree": 0}, "on_each_pair's_order": {"agree": 2, "disagree": 0, "too_close_to_tell": 1}, "mean_difference": 0.0967, "mean_absolute_difference_as_percent_of_the_mean_size": 7.9, "mean_absolute_difference_in_changes_between_members_as_percent_of_their_mean_size": null}}}]}